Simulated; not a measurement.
{"series": "Competing phases: perovskite SrTiO₃ with 5 M for Sr in 8 formula units, with its cations in a quasi-random order, stress-free", "what_changes": "M", "about": "These values are gathered from the members' own records, and the series may have further members that aren't given here. A pair of members is compared in the methods that have both. The methods disagree on it if two put it in opposite orders, each by more than any stated margin, and it's otherwise too close to tell if one is within that margin. Signs are counted likewise. A percentage is null where the mean size is within the margin. Agreement between methods doesn't show that they're right.", "quantities": [{"quantity": "its energy over the compounds into which it could split, in meV per formula unit", "methods_and_checks": ["DFT in VASP at 0 K, in small ordered cells, from structures that the learned potential PET-MAD proposed. Each functional has its own relaxations, but for HSE06, which is on the r²SCAN+rVV10 structures. For such cells it has no check against measurements. A doped cell is one arrangement in one shape of cell, either of which can decide the sign of a change."], "members": [{"member": "Ba", "note": "As the cell repeats, its remaining Sr atoms form endless sheets of sites under 4 Å apart.", "r²SCAN+rVV10": 17.3, "PBEsol": 13.4, "LDA": 14.8, "HSE06": 18.8}, {"member": "Ca", "note": "As the cell repeats, its remaining Sr atoms form endless sheets of sites under 4 Å apart. ", "r²SCAN+rVV10": 68.2, "PBEsol": 59.6, "LDA": 67.0, "HSE06": 59.0}], "agreement": {"margin": 1.5, "all methods": {"on_each_member's_sign": {"agree": 2, "disagree": 0}, "on_each_pair's_order": {"agree": 1, "disagree": 0}}, "PBEsol against r²SCAN+rVV10": {"on_each_member's_sign": {"agree": 2, "disagree": 0}, "on_each_pair's_order": {"agree": 1, "disagree": 0}, "mean_difference": -6.25, "mean_absolute_difference_as_percent_of_the_mean_size": 14.6, "mean_absolute_difference_in_changes_between_members_as_percent_of_their_mean_size": 9.2}, "LDA against r²SCAN+rVV10": {"on_each_member's_sign": {"agree": 2, "disagree": 0}, "on_each_pair's_order": {"agree": 1, "disagree": 0}, "mean_difference": -1.85, "mean_absolute_difference_as_percent_of_the_mean_size": 4.3, "mean_absolute_difference_in_changes_between_members_as_percent_of_their_mean_size": 2.6}, "HSE06 against r²SCAN+rVV10": {"on_each_member's_sign": {"agree": 2, "disagree": 0}, "on_each_pair's_order": {"agree": 1, "disagree": 0}, "mean_difference": -3.85, "mean_absolute_difference_as_percent_of_the_mean_size": 12.5, "mean_absolute_difference_in_changes_between_members_as_percent_of_their_mean_size": 21.0}}}]}